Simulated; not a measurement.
{"subject": "Diffusion of Ti in place of Al, with one Al vacancy, along the Σ5 (310)[001] symmetric tilt boundary of RhAl (CsCl type)", "series": ["Vacancies, alone or with a guest, diffusing along the Σ5 (310)[001] symmetric tilt boundary of RhAl (CsCl type), in which the moving element changes", "Diffusion of Ti in place of Al, with one Al vacancy, along grain boundaries of RhAl (CsCl type), in which the boundary changes"], "method": "Plane-wave PAW r²SCAN, at a cutoff of 450 eV, with no spin–orbit coupling, zero-point energy, tunnelling or entropy. The periodic cell has 156 sites and one defect, 8.9 Å from its images. Its size is fixed, as are the atoms at its second boundary, 12.7 Å away. The perfect crystal's cell has 128 sites, and meshes that are about as dense. A learned potential proposed the defect's forms and the hops between them, some of several atoms at once, within about 4.5 Å of the boundary. An optimiser of ours then relaxed on r²SCAN's forces the forms that might be lowest, and the forms and saddles of the lowest routes, aiming at 0.03 eV/Å, on 5 k-points and with a Gaussian smearing of 0.25 eV. Those runs had no spin. It passed by those of the host's hops that the potential, corrected by the case's DFT results, put about 0.3 eV or more under their route's top. Hops in which atoms pass from site to site in a ring round the cell, or that take an antisite about half its width from the rest of the defect, were left out. Each relaxed hop was traced from end to end, in steps that move no atom by more than about 1 Å, so a short one may have no points but its ends and its top. No frequencies were calculated. Each energy is a single point on 27 k-points, with a search for lower electronic states, extrapolated from a smearing of 0.15 eV. There the program solves a few k-points and interpolates to the rest, and the search's trials take a coarser mesh. The other methods are such single points on r²SCAN's deciding structures, on 27 k-points, scaled to their own volume of RhAl: PBEsol (360 eV, lengths × 0.9977) and RPBE (360 eV, lengths × 1.0142). Lengths, charges and moments are r²SCAN's. A route is a chain of hops that carries Ti on without end, at least partly along the named direction, and its migration barrier is its highest point over that defect's lowest form. A guest and its vacancy or extra atom travel together, within about half the cell's width, so routes on which they part are left out. Of the host's atoms only Al was sent from site to site, so forms and routes with antisites weren't sought, though any that turned up count. They could raise or lower the barrier. Each migration barrier counts from the lowest state in its own cell, so where the boundary binds the mover it can have a higher one than the crystal and still carry more.", "known_errors": "In random cases without a gap, a second search, twice as hard and on another potential, changed the easiest direction's value by 0.03 eV on average (2% of the mean value), and by over 0.1 eV in 4 of 32, and the other direction's by 0.02 eV on average (1% of the mean value), and by over 0.1 eV in 3 of 32. In tests, mostly of metals' grain boundaries, a new search in a cell of about twice the area changed the easiest direction's value by 0.15 eV on average (8% of the mean value), and by over 0.1 eV in 7 of 12, and the other direction's by 0.13 eV on average (6% of the mean value), and by over 0.1 eV in 3 of 11. One ordered boundary or interface at 0 K isn't a real one, which is more disordered and has many routes. ", "lab_check": "Too few measurements could be compared to pass or fail our migration barriers in conducting compounds. The mean error of r²SCAN was 1.56 eV for 3 loosely measured activation energies of guests in films of TiN (205% of their size, with all of ours too high). Such measurements disagree widely, and a film may have open gaps between its grains.", "clean_boundary": {"method": "r²SCAN", "crystal": "CsCl type", "sigma": 5, "disorientation_deg": 36.87, "energy_J_m2": 1.503, "excess_volume_A": 0.47, "work_of_separation_J_m2": 3.5, "roomiest_hole_radius_A": 2.24, "roomiest_hole_radius_in_the_bulk_A": 1.67, "repeat_in_coincidence_cells": 1, "found_by": "A search of 1,000 trials on interatomic potentials, ranked by the learned PET-MAD, varied the grains' slide, the boundary's number of atoms and its repeat, at the crystal's composition. r²SCAN relaxed the lowest candidates, and this is the lowest of those that ended soundly, or the simplest that ties with it."}, "in_the_perfect_crystal": [{"defect": "Ti in place of Al, with one Al vacancy", "searched": {"PET-MAD": {"starts": 20, "forms": 5, "paths": 4}, "r²SCAN": {"forms": 5, "paths": 1}}, "forms": [{"form": "A", "Ti": {"neighbours_A": {"Rh": [2.56, 2.58, 2.59, 2.59, 2.6, 2.6, 2.6, 2.63], "Al": [2.97, 2.97, 2.97, 3.01, 3.01, 3.01]}, "next_atom_beyond_those_A": 4.19, "Voronoi_volume_A3": 13.4, "from_the_nearest_Al_site_A": 0.04, "Bader_charge_e": 1.55}, "emptiest_Al_site_before_it_was_emptied": {"neighbours_A": {"Rh": [2.58, 2.58, 2.58, 2.58, 2.58, 2.58, 2.58, 2.58], "Al": [2.98, 2.98, 2.98, 2.98, 2.98, 2.98]}, "next_atom_beyond_those_A": 4.21, "Voronoi_volume_A3": 13.2}, "nearest_atom_to_that_site_now_A": 2.56, "Ti_to_that_A": 5.12, "over_the_lowest_form_eV": {"r²SCAN": 0.0}}, {"form": "B", "Ti": {"neighbours_A": {"Rh": [2.56, 2.57, 2.59, 2.6, 2.6, 2.6, 2.61, 2.61], "Al": [2.97, 2.97, 2.97, 2.98, 3.01, 3.01]}, "next_atom_beyond_those_A": 4.19, "Voronoi_volume_A3": 13.4, "from_the_nearest_Al_site_A": 0.03, "Bader_charge_e": 1.54}, "emptiest_Al_site_before_it_was_emptied": {"neighbours_A": {"Rh": [2.58, 2.58, 2.58, 2.58, 2.58, 2.58, 2.58, 2.58], "Al": [2.98, 2.98, 2.98, 2.98, 2.98, 2.98]}, "next_atom_beyond_those_A": 4.21, "Voronoi_volume_A3": 13.2}, "nearest_atom_to_that_site_now_A": 2.58, "Ti_to_that_A": 4.18, "over_the_lowest_form_eV": {"r²SCAN": 0.04}}, {"form": "C", "Ti": {"neighbours_A": {"Rh": [2.59, 2.59, 2.59, 2.59, 2.59, 2.59, 2.59, 2.59], "Al": [2.99, 2.99, 2.99, 2.99, 3.0, 3.0]}, "next_atom_beyond_those_A": 4.21, "Voronoi_volume_A3": 13.4, "from_the_nearest_Al_site_A": 0.0, "Bader_charge_e": 1.54}, "emptiest_Al_site_before_it_was_emptied": {"neighbours_A": {"Rh": [2.58, 2.58, 2.58, 2.58, 2.58, 2.58, 2.58, 2.58], "Al": [2.98, 2.98, 2.98, 2.98, 2.98, 2.98]}, "next_atom_beyond_those_A": 4.21, "Voronoi_volume_A3": 13.2}, "nearest_atom_to_that_site_now_A": 2.58, "Ti_to_that_A": 6.66, "over_the_lowest_form_eV": {"r²SCAN": 0.06}}, {"form": "D", "Ti": {"neighbours_A": {"Rh": [2.55, 2.55, 2.55, 2.55, 2.64, 2.64, 2.64, 2.64], "Al": [2.97, 2.98, 2.98, 2.98, 3.06]}, "next_atom_beyond_those_A": 4.12, "Voronoi_volume_A3": 13.7, "from_the_nearest_Al_site_A": 0.08, "Bader_charge_e": 1.53}, "emptiest_Al_site_before_it_was_emptied": {"neighbours_A": {"Rh": [2.58, 2.58, 2.58, 2.58, 2.58, 2.58, 2.58, 2.58], "Al": [2.98, 2.98, 2.98, 2.98, 2.98, 2.98]}, "next_atom_beyond_those_A": 4.21, "Voronoi_volume_A3": 13.2}, "nearest_atom_to_that_site_now_A": 2.58, "Ti_to_that_A": 2.9, "over_the_lowest_form_eV": {"r²SCAN": 0.09}}], "main_hops": [{"hop": 1, "between_forms": ["D", "D"], "atoms_that_move_A": [["Ti", 2.82]], "Ti_at_the_top": {"neighbours_A": {"Rh": [2.32, 2.32, 2.32, 2.33]}, "next_atom_beyond_those_A": 3.3, "Voronoi_volume_A3": 17.3, "Bader_charge_e": 1.49}, "top_over_its_two_ends_eV": {"r²SCAN": [2.81, 2.81]}, "top_over_the_lowest_form_eV": {"r²SCAN": 2.9}}], "lowest_route_in_any_direction": {"hops_in_a_repeat": 5, "repeat_A": 2.98, "highest_hop": 1, "migration_barrier_eV": {"r²SCAN": 2.9, "PBEsol": 2.84, "RPBE": 2.62}}}], "at_the_boundary": [{"defect": "Ti in place of Al, with one Al vacancy", "searched": {"PET-MAD": {"starts": 91, "forms": 71, "paths": 152}, "r²SCAN": {"forms": 20, "paths": 13, "further_tops_looked_at": 1}}, "forms": [{"form": "A", "Ti": {"height_A": 0.01, "neighbours_A": {"Rh": [2.53, 2.53]}, "next_atom_beyond_those_A": 2.83, "Voronoi_volume_A3": 18.7, "from_the_nearest_Al_site_A": 1.3}, "emptiest_Al_site_before_it_was_emptied": {"height_A": 1.3, "neighbours_A": {"Rh": [2.5, 2.5, 2.53, 2.53, 2.62, 2.62], "Al": [2.6, 2.84, 2.9, 2.98, 2.98, 3.13]}, "next_atom_beyond_those_A": 3.96, "Voronoi_volume_A3": 14.2}, "nearest_atom_to_that_site_now_A": 1.33, "Ti_to_that_A": 1.33, "over_the_lowest_form_eV": {"r²SCAN": 0.0}}, {"form": "B", "Ti": {"height_A": 1.19, "neighbours_A": {"Rh": [2.46, 2.48, 2.57, 2.62, 2.69, 2.76], "Al": [2.58, 2.91, 3.01, 3.02, 3.15]}, "next_atom_beyond_those_A": 3.55, "Voronoi_volume_A3": 15.4, "from_the_nearest_Al_site_A": 0.21}, "emptiest_Al_site_before_it_was_emptied": {"height_A": 1.3, "neighbours_A": {"Rh": [2.5, 2.5, 2.53, 2.53, 2.62, 2.62], "Al": [2.6, 2.84, 2.9, 2.98, 2.98, 3.13]}, "next_atom_beyond_those_A": 3.96, "Voronoi_volume_A3": 14.2}, "nearest_atom_to_that_site_now_A": 2.22, "Ti_to_that_A": 2.86, "over_the_lowest_form_eV": {"r²SCAN": 0.8}}, {"form": "C", "Ti": {"height_A": 1.96, "neighbours_A": {"Rh": [2.42, 2.42, 2.66, 2.66, 2.72, 2.72, 2.78, 2.78], "Al": [2.97, 2.97]}, "next_atom_beyond_those_A": 3.05, "Voronoi_volume_A3": 14.7, "from_the_nearest_Al_site_A": 0.13}, "emptiest_Al_site_before_it_was_emptied": {"height_A": 3.06, "neighbours_A": {"Rh": [2.47, 2.47, 2.59, 2.59, 2.6, 2.6, 2.61, 2.61], "Al": [2.95, 2.98, 2.98, 2.98, 3.01, 3.2]}, "next_atom_beyond_those_A": 4.18, "Voronoi_volume_A3": 13.2}, "nearest_atom_to_that_site_now_A": 2.4, "Ti_to_that_A": 2.88, "over_the_lowest_form_eV": {"r²SCAN": 1.5}}, {"form": "D", "Ti": {"height_A": 2.94, "neighbours_A": {"Rh": [2.4, 2.4, 2.59, 2.6, 2.65, 2.65, 2.71, 2.71], "Al": [2.98, 2.98]}, "next_atom_beyond_those_A": 3.04, "Voronoi_volume_A3": 13.7, "from_the_nearest_Al_site_A": 0.15}, "emptiest_Al_site_before_it_was_emptied": {"height_A": 1.94, "neighbours_A": {"Rh": [2.51, 2.51, 2.64, 2.64, 2.69, 2.69, 2.71, 2.71], "Al": [2.9, 2.98, 2.98, 3.01, 3.16]}, "next_atom_beyond_those_A": 3.88, "Voronoi_volume_A3": 14.4}, "nearest_atom_to_that_site_now_A": 2.5, "Ti_to_that_A": 2.88, "over_the_lowest_form_eV": {"r²SCAN": 1.51}}, {"form": "E", "Ti": {"height_A": 3.96, "neighbours_A": {"Rh": [2.56, 2.57, 2.58, 2.6, 2.6, 2.61, 2.64, 2.66], "Al": [2.84, 2.95, 2.97, 3.0, 3.02, 3.06]}, "next_atom_beyond_those_A": 4.1, "Voronoi_volume_A3": 13.5, "from_the_nearest_Al_site_A": 0.02}, "emptiest_Al_site_before_it_was_emptied": {"height_A": 3.06, "neighbours_A": {"Rh": [2.47, 2.47, 2.59, 2.59, 2.6, 2.6, 2.61, 2.61], "Al": [2.95, 2.98, 2.98, 2.98, 3.01, 3.2]}, "next_atom_beyond_those_A": 4.18, "Voronoi_volume_A3": 13.2}, "nearest_atom_to_that_site_now_A": 2.38, "Ti_to_that_A": 4.17, "over_the_lowest_form_eV": {"r²SCAN": 1.77}}, {"form": "F", "Ti": {"height_A": 3.95, "neighbours_A": {"Rh": [2.54, 2.54, 2.55, 2.55, 2.64, 2.64, 2.68, 2.69], "Al": [2.86, 2.98, 2.98, 3.0, 3.11]}, "next_atom_beyond_those_A": 4.1, "Voronoi_volume_A3": 13.8, "from_the_nearest_Al_site_A": 0.08}, "emptiest_Al_site_before_it_was_emptied": {"height_A": 3.06, "neighbours_A": {"Rh": [2.47, 2.47, 2.59, 2.59, 2.6, 2.6, 2.61, 2.61], "Al": [2.95, 2.98, 2.98, 2.98, 3.01, 3.2]}, "next_atom_beyond_those_A": 4.18, "Voronoi_volume_A3": 13.2}, "nearest_atom_to_that_site_now_A": 2.38, "Ti_to_that_A": 2.87, "over_the_lowest_form_eV": {"r²SCAN": 1.8}}], "main_hops": [{"hop": 1, "between_forms": ["B", "B"], "atoms_that_move_A": [["Ti", 2.73]], "Ti_at_the_top": {"height_A": 1.04, "neighbours_A": {"Rh": [2.33, 2.35, 2.43], "Al": [2.75, 2.75]}, "next_atom_beyond_those_A": 3.26, "Voronoi_volume_A3": 17.9}, "top_over_its_two_ends_eV": {"r²SCAN": [1.08, 1.08]}, "top_over_the_lowest_form_eV": {"r²SCAN": 1.88}}, {"hop": 2, "between_forms": ["one that isn't listed", "one that isn't listed"], "atoms_that_move_A": [["Al", 3.15]], "Al_at_the_top": {"height_A": 1.53, "neighbours_A": {"Rh": [2.28, 2.29, 2.33, 2.36]}, "next_atom_beyond_those_A": 3.19, "Voronoi_volume_A3": 18.2}, "top_over_the_lowest_form_eV": {"r²SCAN": 3.75}}, {"hop": 3, "between_forms": ["C", "D"], "atoms_that_move_A": [["Ti", 2.75]], "Ti_at_the_top": {"height_A": 2.32, "neighbours_A": {"Rh": [2.21, 2.21, 2.45, 2.45]}, "next_atom_beyond_those_A": 3.29, "Voronoi_volume_A3": 18.1}, "top_over_its_two_ends_eV": {"r²SCAN": [2.26, 2.25]}, "top_over_the_lowest_form_eV": {"r²SCAN": 3.76}}, {"hop": 4, "between_forms": ["E", "F"], "atoms_that_move_A": [["Al", 2.91]], "Al_at_the_top": {"height_A": 2.91, "neighbours_A": {"Rh": [2.27, 2.31, 2.38, 2.51]}, "next_atom_beyond_those_A": 2.94, "Voronoi_volume_A3": 17.2}, "top_over_its_two_ends_eV": {"r²SCAN": [2.08, 2.05]}, "top_over_the_lowest_form_eV": {"r²SCAN": 3.85}}], "lowest_route_along_[001]": {"hops_in_a_repeat": 5, "repeat_A": {"[001]": 2.98, "[1-30]": 0.0}, "highest_hop": 1, "migration_barrier_eV": {"r²SCAN": 1.88, "PBEsol": 1.83, "RPBE": 1.7}}, "lowest_route_along_[1-30]": {"hops_in_a_repeat": 26, "repeat_A": {"[001]": 0.0, "[1-30]": 9.42}, "highest_hop": 4, "migration_barrier_eV": {"r²SCAN": 3.85, "PBEsol": 3.81, "RPBE": 3.41}}}], "result": {"in the perfect crystal": {"migration_barrier_eV": {"r²SCAN": 2.9, "PBEsol": 2.84, "RPBE": 2.62}}, "along [001]": {"migration_barrier_eV": {"r²SCAN": 1.88, "PBEsol": 1.83, "RPBE": 1.7}}, "along [1-30]": {"migration_barrier_eV": {"r²SCAN": 3.85, "PBEsol": 3.81, "RPBE": 3.41}}, "segregation_energy_eV_negative_if_bound": {"r²SCAN": -0.82, "PBEsol": -0.81, "RPBE": -0.69}, "easiest_top_over_the_lowest_state_in_the_perfect_crystal_eV": {"r²SCAN": 1.06, "PBEsol": 1.02, "RPBE": 1.0}, "easiest_direction_less_the_perfect_crystal_eV": {"r²SCAN": -1.02, "PBEsol": -1.01, "RPBE": -0.92}, "agreement": "The methods agree on the sign. In r²SCAN, PBEsol and RPBE the migration barrier is lower along the boundary. They span 0.10 eV, or 10% of the largest.", "with_the_segregation_energy_counted": {"about": "That difference plus the segregation energy is the change in the activation energy of the flux that this defect carries, while it's dilute and in equilibrium with the perfect crystal. A strongly bound one soon fills its sites, and then gains less. Another defect may carry more.", "easiest_direction_less_the_perfect_crystal_eV": {"r²SCAN": -1.84, "PBEsol": -1.82, "RPBE": -1.62}, "agreement": "The methods agree on the sign. In r²SCAN, PBEsol and RPBE that flux has a lower activation energy along the boundary. They span 0.22 eV, or 12% of the largest."}, "log10_rates": {"about": "The common logarithm of (kT/h) exp(−E/kT), per second, with that migration barrier as E. The prefactor is assumed, and entropies and correlation are left out, so it may be off by a few powers of ten. It's for a defect that is already there.", "at_100_C": {"easiest direction": {"r²SCAN": -12.5, "PBEsol": -11.8, "RPBE": -10.1, "spread": 2.4}, "perfect crystal": {"r²SCAN": -26.3, "PBEsol": -25.5, "RPBE": -22.5, "spread": 3.8}}, "at_400_C": {"easiest direction": {"r²SCAN": -0.9, "PBEsol": -0.6, "RPBE": 0.4, "spread": 1.3}, "perfect crystal": {"r²SCAN": -8.6, "PBEsol": -8.1, "RPBE": -6.5, "spread": 2.1}}}}, "structures": {"of": "Ti in place of Al, with one Al vacancy, at the boundary, relaxed in r²SCAN", "cell_A": [[8.9356, 0.0, 0.0], [0.0, 9.419, 0.0], [0.0, 0.0, 25.4271]], "boundary_at_z_A": 12.71, "symbols": "Rh Rh Rh Rh Rh Rh Rh Rh Rh Al Al Al Al Al Al Al Al Al Al Al Al Al Al Al Rh Rh Rh Rh Rh Rh Rh Rh Rh Rh Rh Rh Rh Rh Rh Rh Rh Rh Rh Rh Rh Rh Rh Rh Rh Rh Rh Rh Rh Rh Rh Rh Rh Rh Rh Rh Rh Rh Rh Rh Rh Rh Rh Rh Rh Rh Rh Rh Rh Rh Rh Rh Rh Rh Rh Rh Rh Rh Rh Rh Rh Rh Rh Rh Rh Rh Rh Rh Rh Al Al Al Al Al Al Al Al Al Al Al Al Al Al Al Al Al Al Al Al Al Al Al Al Al Al Al Al Al Al Al Al Al Al Al Al Al Al Al Al Al Al Al Al Al Al Al Al Al Al Al Al Al Al Al Al Al Al Al Al Al Ti", "lowest_form_A": [[0.0, 4.36, 0.0], [0.0, 1.32, 1.29], [0.0, 1.32, 24.13], [2.98, 4.36, 0.0], [2.98, 1.32, 1.29], [2.98, 1.32, 24.13], [5.96, 4.36, 0.0], [5.96, 1.32, 1.29], [5.96, 1.32, 24.13], [1.49, 8.92, 0.0], [1.49, 6.07, 1.3], [1.49, 3.24, 1.94], [1.49, 3.24, 23.49], [1.49, 6.07, 24.12], [4.47, 8.92, 0.0], [4.47, 6.07, 1.3], [4.47, 3.24, 1.94], [4.47, 3.24, 23.49], [4.47, 6.07, 24.12], [7.45, 8.92, 0.0], [7.45, 6.07, 1.3], [7.45, 3.24, 1.94], [7.45, 3.24, 23.49], [7.45, 6.07, 24.12], [0.0, 7.96, 2.09], [-0.0, 5.1, 3.07], [-0.0, 2.35, 4.04], [-0.0, 8.94, 4.97], [-0.0, 6.11, 5.88], [0.0, 3.3, 6.89], [0.0, 0.49, 7.8], [0.0, 7.07, 8.71], [0.03, 4.3, 9.71], [0.04, 1.47, 10.75], [-0.01, 8.05, 11.42], [-0.03, 5.19, 12.72], [-0.0, 8.05, 14.0], [0.04, 1.47, 14.68], [0.03, 4.3, 15.72], [0.0, 7.07, 16.72], [0.0, 0.49, 17.63], [0.01, 3.3, 18.54], [-0.0, 6.11, 19.55], [0.0, 8.94, 20.45], [-0.0, 2.35, 21.39], [-0.0, 5.1, 22.36], [-0.0, 7.96, 23.34], [2.98, 7.96, 2.09], [2.98, 5.1, 3.07], [2.98, 2.35, 4.04], [2.98, 8.94, 4.97], [2.98, 6.11, 5.88], [2.97, 3.3, 6.89], [2.98, 0.49, 7.8], [2.97, 7.07, 8.71], [2.94, 4.3, 9.71], [2.94, 1.47, 10.75], [2.98, 8.05, 11.42], [3.01, 5.19, 12.71], [2.99, 8.05, 14.0], [2.94, 1.47, 14.68], [2.95, 4.3, 15.72], [2.98, 7.07, 16.72], [2.98, 0.49, 17.63], [2.97, 3.3, 18.54], [2.98, 6.11, 19.55], [2.98, 8.94, 20.45], [2.98, 2.35, 21.39], [2.98, 5.1, 22.36], [2.98, 7.96, 23.34], [5.96, 7.96, 2.09], [5.96, 5.1, 3.07], [5.96, 2.35, 4.04], [5.96, 8.94, 4.98], [5.96, 6.11, 5.89], [5.96, 3.3, 6.89], [5.96, 0.49, 7.79], [5.96, 7.07, 8.71], [5.96, 4.29, 9.69], [5.96, 1.46, 10.68], [5.96, 8.08, 11.44], [5.96, 5.07, 12.72], [5.96, 8.08, 13.99], [5.96, 1.46, 14.75], [5.96, 4.29, 15.74], [5.96, 7.07, 16.72], [5.96, 0.49, 17.63], [5.96, 3.3, 18.53], [5.96, 6.11, 19.54], [5.96, 8.94, 20.45], [5.96, 2.35, 21.39], [5.96, 5.1, 22.36], [5.96, 7.96, 23.34], [1.49, 0.45, 3.07], [1.49, 7.06, 3.99], [1.49, 4.2, 4.97], [1.49, 1.42, 5.9], [1.49, 8.0, 6.86], [1.49, 5.21, 7.8], [1.49, 2.37, 8.85], [1.49, 8.98, 9.69], [1.49, 6.12, 10.78], [1.49, 0.34, 12.72], [1.49, 6.12, 14.65], [1.49, 8.98, 15.73], [1.49, 2.37, 16.58], [1.49, 5.21, 17.63], [1.49, 8.0, 18.57], [1.49, 1.42, 19.52], [1.49, 4.2, 20.46], [1.49, 7.06, 21.44], [1.49, 0.45, 22.36], [4.47, 0.45, 3.07], [4.47, 7.06, 3.99], [4.47, 4.2, 4.98], [4.47, 1.42, 5.9], [4.47, 8.0, 6.86], [4.44, 5.2, 7.82], [4.44, 2.36, 8.8], [4.45, 9.0, 9.7], [4.47, 6.16, 10.75], [4.42, 3.37, 11.43], [4.44, 0.48, 12.72], [4.42, 3.36, 14.0], [4.48, 6.16, 14.68], [4.46, 8.99, 15.73], [4.44, 2.36, 16.63], [4.45, 5.2, 17.61], [4.47, 8.0, 18.56], [4.47, 1.42, 19.52], [4.47, 4.2, 20.45], [4.47, 7.06, 21.44], [4.47, 0.45, 22.36], [7.44, 0.45, 3.07], [7.44, 7.06, 3.99], [7.45, 4.2, 4.98], [7.44, 1.42, 5.9], [7.45, 8.0, 6.86], [7.47, 5.2, 7.82], [7.47, 2.36, 8.8], [7.46, 9.0, 9.7], [7.44, 6.16, 10.75], [7.49, 3.37, 11.43], [7.47, 0.48, 12.72], [7.49, 3.36, 14.0], [7.44, 6.16, 14.68], [7.46, 8.99, 15.73], [7.47, 2.36, 16.63], [7.47, 5.2, 17.61], [7.45, 8.0, 18.56], [7.45, 1.42, 19.52], [7.45, 4.2, 20.45], [7.44, 7.06, 21.44], [7.45, 0.45, 22.36], [1.49, 3.16, 12.7]], "top_of_the_easiest_route_A": [[0.0, 4.36, 0.0], [0.0, 1.32, 1.29], [0.0, 1.32, 24.13], [2.98, 4.36, 0.0], [2.98, 1.32, 1.29], [2.98, 1.32, 24.13], [5.96, 4.36, 0.0], [5.96, 1.32, 1.29], [5.96, 1.32, 24.13], [1.49, 8.92, 0.0], [1.49, 6.07, 1.3], [1.49, 3.24, 1.94], [1.49, 3.24, 23.49], [1.49, 6.07, 24.12], [4.47, 8.92, 0.0], [4.47, 6.07, 1.3], [4.47, 3.24, 1.94], [4.47, 3.24, 23.49], [4.47, 6.07, 24.12], [7.45, 8.92, 0.0], [7.45, 6.07, 1.3], [7.45, 3.24, 1.94], [7.45, 3.24, 23.49], [7.45, 6.07, 24.12], [0.0, 7.96, 2.08], [-0.0, 5.09, 3.06], [-0.0, 2.33, 4.03], [-0.0, 8.91, 4.96], [-0.01, 6.08, 5.87], [-0.0, 3.26, 6.87], [-0.01, 0.44, 7.77], [-0.01, 7.02, 8.7], [0.04, 4.24, 9.7], [0.01, 1.4, 10.68], [0.0, 8.02, 11.44], [-0.02, 5.17, 12.76], [0.0, 8.15, 14.0], [-0.0, 1.51, 14.76], [-0.0, 4.36, 15.78], [-0.0, 7.12, 16.74], [0.0, 0.53, 17.65], [0.0, 3.34, 18.56], [0.0, 6.15, 19.56], [0.0, 8.97, 20.47], [0.0, 2.38, 21.4], [0.0, 5.12, 22.37], [0.0, 7.97, 23.35], [2.98, 7.96, 2.08], [2.98, 5.09, 3.06], [2.98, 2.33, 4.01], [2.98, 8.91, 4.95], [2.98, 6.08, 5.87], [2.98, 3.25, 6.83], [2.98, 0.43, 7.74], [2.98, 7.01, 8.7], [2.98, 4.24, 9.54], [2.98, 1.24, 10.54], [2.98, 7.98, 11.42], [2.98, 5.35, 12.93], [2.98, 8.16, 14.01], [2.98, 1.59, 14.66], [2.98, 4.36, 15.76], [2.98, 7.13, 16.74], [2.98, 0.55, 17.63], [2.98, 3.34, 18.56], [2.98, 6.15, 19.56], [2.98, 8.97, 20.46], [2.98, 2.38, 21.4], [2.98, 5.12, 22.36], [2.98, 7.97, 23.35], [5.96, 7.96, 2.08], [5.96, 5.09, 3.06], [5.96, 2.33, 4.03], [5.96, 8.91, 4.96], [5.97, 6.08, 5.87], [5.96, 3.26, 6.87], [5.96, 0.44, 7.76], [5.96, 7.02, 8.7], [5.92, 4.25, 9.7], [5.94, 1.4, 10.68], [5.95, 8.02, 11.44], [5.97, 5.17, 12.76], [5.96, 8.15, 14.0], [5.96, 1.51, 14.76], [5.96, 4.36, 15.78], [5.96, 7.12, 16.74], [5.95, 0.53, 17.65], [5.96, 3.34, 18.56], [5.96, 6.15, 19.56], [5.96, 8.97, 20.47], [5.96, 2.38, 21.4], [5.96, 5.12, 22.36], [5.96, 7.97, 23.35], [1.49, 0.43, 3.06], [1.49, 7.04, 3.98], [1.49, 4.17, 4.96], [1.49, 1.38, 5.88], [1.49, 7.96, 6.85], [1.46, 5.17, 7.76], [1.47, 2.32, 8.79], [1.45, 8.87, 9.65], [1.51, 6.04, 10.8], [1.51, 0.51, 12.68], [1.41, 3.45, 13.92], [1.46, 6.26, 14.73], [1.5, 9.06, 15.74], [1.5, 2.42, 16.64], [1.5, 5.26, 17.65], [1.49, 8.05, 18.58], [1.49, 1.46, 19.54], [1.49, 4.23, 20.47], [1.49, 7.08, 21.46], [1.49, 0.46, 22.36], [4.47, 0.43, 3.06], [4.47, 7.04, 3.98], [4.47, 4.18, 4.96], [4.47, 1.38, 5.88], [4.47, 7.96, 6.85], [4.5, 5.17, 7.76], [4.49, 2.31, 8.79], [4.5, 8.87, 9.65], [4.45, 6.04, 10.8], [4.44, 0.51, 12.68], [4.55, 3.45, 13.92], [4.5, 6.25, 14.73], [4.46, 9.06, 15.74], [4.46, 2.42, 16.64], [4.46, 5.26, 17.65], [4.47, 8.05, 18.58], [4.47, 1.46, 19.54], [4.47, 4.23, 20.47], [4.47, 7.08, 21.46], [4.47, 0.46, 22.36], [7.45, 0.43, 3.06], [7.45, 7.04, 3.98], [7.45, 4.18, 4.96], [7.45, 1.38, 5.89], [7.45, 7.96, 6.86], [7.45, 5.13, 7.85], [7.44, 2.32, 8.8], [7.44, 8.97, 9.71], [7.44, 6.11, 10.75], [7.44, 3.34, 11.42], [7.45, 0.5, 12.68], [7.45, 3.43, 14.0], [7.45, 6.23, 14.64], [7.45, 9.03, 15.76], [7.45, 2.4, 16.66], [7.45, 5.26, 17.66], [7.45, 8.05, 18.59], [7.45, 1.46, 19.54], [7.45, 4.23, 20.47], [7.45, 7.08, 21.46], [7.45, 0.46, 22.36], [2.97, 3.27, 11.67]]}, "run_times": ["search for forms and paths on the learned potential PET-MAD (155 atoms): 1,483 s on 16 vCPUs (AMD EPYC).", "r²SCAN relaxations of forms, paths and saddles in the DFT code, 11 runs (155 atoms): 25 to 143 s each on one H100.", "force constants on the learned potential PET-MAD, from which DFT's optimiser starts, 10 runs (155 atoms): 41 to 204 s each on 8 vCPUs (AMD EPYC, Intel Xeon).", "search for forms and paths on the learned potential PET-MAD, 10 runs (127 to 155 atoms): 3 to 149 s each on 8 vCPUs (AMD EPYC, Intel Xeon).", "r²SCAN single point, with a search for lower electronic states, in the DFT code, 15 runs (127 to 155 atoms): 32 to 52 s each on one H100.", "PBEsol stresses of the perfect crystal, for its lattice, in the DFT code (2 atoms): 10 s on 16 vCPUs (AMD EPYC).", "PBEsol single point, with a search for lower electronic states, in the DFT code, 6 runs (127 to 155 atoms): 18 to 24 s each on one H100.", "RPBE stresses of the perfect crystal, for its lattice, in the DFT code (2 atoms): 8 s on 16 vCPUs (AMD EPYC).", "RPBE single point, with a search for lower electronic states, in the DFT code, 6 runs (127 to 155 atoms): 20 to 36 s each on one H100.", "r²SCAN single point, with a search for lower electronic states, in the DFT code (156 atoms): 38 s on one H200.", "PBEsol single point, with a search for lower electronic states, in the DFT code (156 atoms): 18 s on one H200.", "RPBE single point, with a search for lower electronic states, in the DFT code (156 atoms): 21 s on one H200.", "r²SCAN relaxations of forms, paths and saddles in the DFT code, 5 runs (127 atoms): 216 to 592 s each on 8 vCPUs (AMD EPYC 9755).", "r²SCAN single point, with a search for lower electronic states, in the DFT code (128 atoms): 207 s on 16 vCPUs (AMD EPYC).", "PBEsol single point, with a search for lower electronic states, in the DFT code (128 atoms): 87 s on 16 vCPUs (AMD EPYC).", "RPBE single point, with a search for lower electronic states, in the DFT code (128 atoms): 80 s on 16 vCPUs (AMD EPYC)."]}